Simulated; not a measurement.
{"material": "I4/mmm Gd₂BiO₂(101) on P6₃mc CdS(10-10)", "family": "metals on semiconductors and insulators", "design": {"substrate": "CdS", "film": "Gd2BiO2", "fit": 1}, "method": "One abrupt interface between two stoichiometric slabs in vacuum, at 0 K, with the film strained to the substrate. Indices are on the axes of each space group's standard setting. Each crystal was relaxed beforehand in r²SCAN+rVV10 in VASP. The learned potential PET-MAD ranked its faces and endings, and with D3 chose the arrangement, and but for magnetic metals and some other magnets set the film's thinning and inner displacements and each slab's far face, which DFT holds as they are. r²SCAN+rVV10 in our DFT code (PAW, 480 eV, dipole correction) relaxed up to 6 Å on each side of the interface, and the same atoms of each slab alone, for up to three pairs of endings. The values are those of the pair with the highest work of separation less the cost of its two cuts, which is the potential's less what the bare slabs gain in DFT. Band edges are those of the unstrained bulk crystals in HSE06, plus any spin–orbit shift from r²SCAN in VASP, lined up by the atoms' potentials in each slab's middle, and followed to the interface along any field there.", "check_against_measurements": {"summary": "The barriers were compared with published measurements on 249 pairs, whatever face was measured and with a pair's two barriers related by its measured gap, and were 0.45 eV off for electrons and 0.53 for holes (root mean square), with the largest misses on wide gaps. Their differences between two substrates under one metal beat predicting none, though for electrons only narrowly without the gaps of over 5 eV, but those between two metals on one substrate didn't: they were 0.44 eV off against 0.38, though 70% of those measured at 0.2 eV or more had the right sign. The works were compared with those of 62 pairs, mostly from liquid drops on ceramics or glass and then raised by 28% (the median by which the solid metals' calculated surface energies exceed their liquids' measured surface tensions), and were 0.76 J/m² too high on average, most of all on nitrides, SiC and diamond, and their differences were worse than predicting none (1.04 against 0.54 J/m²). The dipole is unchecked. Where two metals' barriers were calculated to differ by 0.65 eV or more, the measured difference was typically a third of that, so a ranking of metals is the calculation's, and may not hold in real contacts. The 25 electron barriers that were calculated at 0.6 eV or less, with 1.5 eV or more for holes, were 0.5 eV too low on average. About a fifth of the library was added after this comparison: most of its magnets, ordered alloys and semimetals, every crystal of over 24 atoms, and those with Pr, Nd or a noble gas. Eleven electron barriers with those metals, seven of them Cr's, were then 0.77 eV off, or 0.43 without Cr on BN, which was 2.2 eV too low. Three more were stopped unfinished.", "properties": {"electron barrier": {"bar": "missed, with an error in a change of substrate of 0.63 eV, against a bar of 0.40 and 1.31 for predicting no change", "least_change_taken_as_resolved": "0.65 eV"}, "hole barrier": {"bar": "missed, with an error in a change of substrate of 0.80 eV, against a bar of 0.40 and 1.71 for predicting no change", "least_change_taken_as_resolved": "0.8 eV"}}, "failed": {"a barrier's change between two metals on one substrate": "an error of 0.44 eV, against a bar of 0.40 and 0.38 for predicting no change", "work of separation": "an error in a change of 1.04 J/m², against a bar of 0.45 and 0.54 for predicting no change"}}, "known_limit": "Against measurements of liquid metals on crystals with a gap, this method's works of separation did worse than predicting no change. They are those of ideal, clean faces, and can be many times the measured ones, above all on diamond, SiC and nitrides. Where our DFT code holds a lanthanide's 4f shell in the core, it uses pslibrary's PAW files with an added f projector. That projector was set by agreement with VASP, so a repeat in VASP isn't wholly independent.", "warnings": ["The 4f electrons of Gd are held in the core, as for a trivalent atom, by pslibrary's PAW files with an added f projector that was set by agreement with VASP.", "Nothing tests how far the two crystals would react in time, or whether this interface could be grown. Other faces, endings or oxygen contents can give very different values."], "caution": "Some of these results are doubtful; see the notes after them.", "substrate": {"formula": "CdS", "space_group": "P6_3mc", "lattice_lengths_A": [4.149, 4.149, 6.761], "face": "(10-10)", "cells_in_the_ending": 1, "outer_planes_before_relaxing": "CdS, CdS at 1.2 Å", "on_the_relaxed_bare_face": "each element's outermost atom lies at a depth of 0.0 Å for S and 0.8 Å for Cd", "hse06_gap_eV": 2.19, "r2scan_rvv10_gap_without_spin_orbit_coupling_eV": 1.59, "spin_orbit_coupling_included": true, "bare_ionisation_energy_eV": 6.74, "bare_electron_affinity_eV": 4.55}, "film": {"formula": "Gd2BiO2", "space_group": "I4/mmm", "lattice_lengths_A": [3.882, 3.882, 13.511], "face": "(101)", "cells_in_the_ending": 1, "outer_planes_before_relaxing": "O, Gd at 0.3 Å, Gd at 1.6 Å, O at 1.9 Å", "on_the_relaxed_bare_face": "each element's outermost atom lies at a depth of 0.0 Å for O, 0.5 Å for Gd and 2.4 Å for Bi", "note": "The lattice lengths are the unstrained crystal's, and the bare levels the strained film's.", "bare_work_function_eV": 2.1}, "fit": "4 cells of Gd₂BiO₂(101) on 4 of CdS(10-10), with [010] along [1-21-3], in 112.2 Å² and 176 atoms; the film is strained by +4.2% and −1.3% in the plane and −0.9% along its normal", "values": {"electron_barrier_eV": 0.11, "hole_barrier_eV": 2.08, "work_of_separation_J_per_m2": 0.82, "shortest_distance_across_A": 2.27, "interface_dipole_eV": -2.56}, "standard_errors": {"work_of_separation_J_per_m2": 0.03, "electron_barrier_eV": 0.22, "hole_barrier_eV": 0.22, "interface_dipole_eV": 0.43, "shortest_distance_across_A": 0.03}, "definitions": {"electron_barrier_eV": "The substrate's conduction edge less the Fermi level.", "hole_barrier_eV": "The Fermi level less the substrate's valence edge.", "work_of_separation_J_per_m2": "The energy to part the interface into two relaxed slabs, with the film still strained.", "shortest_distance_across_A": "The shortest distance between an atom of the substrate and one of the film.", "interface_dipole_eV": "How far joining raises the film's levels against the substrate's, from where a common vacuum level puts them.", "standard_errors": "Rough allowances for tied endings, a field in a slab, charge in r²SCAN's bands or a semimetal's gap on the k-mesh. They aren't statistical, and leave out the method's own error."}, "search": ["the learned potential PET-MAD, with D3's dispersion, relaxed 48 placings of 3 pairs of endings, and has a work of separation of 0.92 J/m² for this one", "CdS ends, before relaxing and in one cell of its face, in CdS, CdS at 1.2 Å", "Gd₂BiO₂ ends, before relaxing and in one cell of its face, in O, Gd at 0.3 Å, Gd at 1.6 Å, O at 1.9 Å", "the potential has no spin, and was given Y in place of Gd"], "other_endings": ["in the same DFT with Gd₂BiO₂ ending in Gd, O at 0.3 Å, Bi at 1.2 Å, O at 2.2 Å, which ranks 0.05 J/m² behind: electron barrier −0.09 eV, hole barrier 2.28 eV, dipole −1.80 eV and work of separation 0.89 J/m², with a bare work function of 2.66 eV for Gd₂BiO₂ and O–Cd nearest across (its joined cell's furthest atom, of Cd, moved 0.79 Å; less sure, for charge in r²SCAN's own bands and a negative barrier)", "in the same DFT with Gd₂BiO₂ ending in Bi, O at 0.9 Å, Gd at 1.2 Å, Gd at 2.5 Å, which ranks 0.21 J/m² behind: electron barrier 0.46 eV, hole barrier 1.73 eV, dipole −1.23 eV and work of separation 0.62 J/m², with a bare work function of 3.77 eV for Gd₂BiO₂ and O–Cd nearest across (its joined cell's furthest atom, of Bi, moved 0.88 Å)", "another pair of endings ties with the first, in this ranking or in the potential's alone, so its values could have come first"], "bonding": "shortest distance across 2.27 Å (O–Cd, the film's atom first); contacts within 1.17 times their covalent radii and 0.7 Å of both atoms' shortest: O–Cd 1.8 per nm² at 2.27–2.29 Å, Gd–S 5.3 per nm² at 2.72–3.48 Å, Bi–Cd 0.9 per nm² at 2.97 Å, Gd–Cd 4.5 per nm² at 3.32–3.84 Å", "structure": {"cell_A": [[4.149, 6.761, 0.0], [-12.448, 6.761, 0.0], [0.0, 0.0, 48.0]], "symbols": "Cd S Cd S Cd S Cd S Cd S Cd S Cd S Cd S Cd S Cd S Cd S Cd S Cd S Cd S Cd S Cd S Cd S Cd S Cd S Cd S Cd S Cd S Cd S Cd S Cd S Cd S Cd S Cd S Cd S Cd S Cd S Cd S Cd S Cd S Cd S Cd S Cd S Cd S Cd S Cd S Cd S Cd S Cd S Cd S Cd S Cd S Cd S Cd S Bi O Gd Gd O Bi O Gd Gd O Bi O Gd Gd O Bi O Gd Gd O Bi O Gd Gd O Bi O Gd Gd O Bi O Gd Gd O Bi O Gd Gd O Bi O Gd Gd O Bi O Gd Gd O Bi O Gd Gd O Bi O Gd Gd O Bi O Gd Gd O Bi O Gd Gd O Bi O Gd Gd O Bi O Gd Gd O", "substrate_atoms": 96, "positions_from_the_learned_potential_A": [[-6.22, 6.3, 7.84], [-6.22, 10.78, 7.09], [-8.3, 10.13, 8.33], [-8.3, 7.54, 8.48], [-4.15, 6.71, 10.9], [-4.15, 10.94, 10.79], [-6.22, 10.14, 12.02], [-6.22, 7.6, 12.02], [-6.22, 6.76, 14.42], [-6.22, 10.98, 14.42], [-8.3, 10.14, 15.61], [-8.3, 7.6, 15.61], [-4.15, 6.76, 18.01], [-4.15, 10.98, 18.01], [-6.22, 10.14, 19.21], [-6.22, 7.6, 19.21], [-6.22, 6.76, 21.6], [-6.22, 10.98, 21.6], [-8.27, 10.21, 22.79], [-8.31, 7.67, 22.73], [-4.38, 6.52, 24.99], [-4.05, 11.14, 25.35], [-6.2, 10.59, 26.74], [-6.2, 8.02, 26.01], [-2.07, 6.3, 7.84], [-6.22, 4.02, 7.09], [-4.15, 10.13, 8.33], [-4.15, 7.54, 8.48], [0.0, 6.71, 10.9], [-4.15, 4.18, 10.79], [-6.22, 3.38, 12.02], [-2.07, 7.6, 12.02], [-2.07, 6.76, 14.42], [-6.22, 4.22, 14.42], [-4.15, 10.14, 15.61], [-4.15, 7.6, 15.61], [-0.0, 6.76, 18.01], [-4.15, 4.22, 18.01], [-6.22, 3.38, 19.21], [-2.07, 7.6, 19.21], [-2.07, 6.76, 21.6], [-6.22, 4.22, 21.6], [-4.17, 10.23, 22.85], [-4.14, 7.66, 22.77], [-0.19, 6.28, 25.0], [-4.3, 4.02, 25.07], [-2.12, 9.42, 25.68], [-2.22, 7.04, 26.33], [-10.37, 6.3, 7.84], [2.07, 4.02, 7.09], [0.0, 3.36, 8.33], [0.0, 0.77, 8.48], [-8.3, 6.71, 10.9], [-8.3, 10.94, 10.79], [2.07, 3.38, 12.02], [-10.37, 7.6, 12.02], [-10.37, 6.76, 14.42], [2.07, 4.22, 14.42], [0.0, 3.38, 15.61], [0.0, 0.84, 15.61], [-8.3, 6.76, 18.01], [-8.3, 10.98, 18.01], [2.07, 3.38, 19.21], [-10.37, 7.6, 19.21], [-10.37, 6.76, 21.6], [2.07, 4.22, 21.6], [-0.01, 3.34, 22.76], [0.02, 0.83, 22.79], [-8.27, 6.93, 25.1], [-8.02, 11.29, 25.13], [-10.11, 10.25, 25.83], [-10.15, 7.74, 26.52], [2.08, 6.3, 7.84], [-2.07, 4.02, 7.09], [-4.15, 3.36, 8.33], [0.0, 7.54, 8.48], [-8.3, 13.47, 10.9], [0.0, 4.18, 10.79], [-2.07, 3.38, 12.02], [2.07, 7.6, 12.02], [2.07, 6.76, 14.42], [-2.07, 4.22, 14.42], [-4.15, 3.38, 15.61], [0.0, 7.6, 15.61], [-0.0, 0.0, 18.01], [-0.0, 4.22, 18.01], [-2.07, 3.38, 19.21], [2.07, 7.6, 19.21], [2.07, 6.76, 21.6], [-2.07, 4.22, 21.6], [-4.13, 3.26, 22.66], [-0.03, 7.49, 22.78], [0.11, 0.39, 25.3], [-0.12, 3.8, 25.36], [-2.78, 3.1, 27.0], [1.8, 7.5, 25.9], [0.47, 0.82, 40.91], [-2.69, 2.49, 40.73], [-0.88, 3.71, 40.46], [-9.17, 8.33, 39.17], [-9.34, 6.12, 38.82], [-0.24, 1.25, 37.94], [-8.74, 8.07, 36.98], [-1.65, 4.16, 36.66], [-10.15, 8.94, 35.5], [-10.31, 6.68, 35.19], [-1.19, 1.72, 34.26], [-9.72, 8.59, 33.33], [-9.88, 6.33, 33.01], [1.28, 2.66, 31.9], [-11.29, 7.18, 31.5], [-2.21, 2.22, 30.78], [-10.8, 9.19, 29.71], [-11.04, 7.02, 29.29], [0.19, 3.29, 28.31], [-0.2, 1.18, 28.13], [-2.64, 9.27, 40.91], [-5.8, 10.94, 40.73], [-8.14, 5.4, 40.46], [-3.98, 3.26, 39.17], [-0.0, 7.81, 38.82], [-3.35, 9.7, 37.94], [-3.56, 3.0, 36.98], [-8.91, 5.85, 36.66], [-4.96, 3.87, 35.5], [-0.97, 8.37, 35.19], [-4.3, 10.17, 34.26], [-4.53, 3.52, 33.33], [-0.54, 8.02, 33.01], [-5.92, 4.42, 31.9], [-1.99, 8.96, 31.55], [-5.63, 10.58, 29.78], [-5.43, 4.11, 29.77], [-1.42, 8.67, 29.46], [-6.67, 4.99, 28.2], [-2.71, 9.59, 27.92], [2.55, 4.2, 40.91], [-0.62, 5.87, 40.73], [1.2, 7.09, 40.46], [-7.09, 11.71, 39.17], [-7.26, 9.5, 38.82], [1.83, 4.63, 37.94], [-6.67, 11.45, 36.98], [0.43, 7.54, 36.66], [-8.07, 12.32, 35.5], [-8.24, 10.06, 35.19], [0.88, 5.1, 34.26], [-7.64, 11.97, 33.33], [-7.81, 9.71, 33.01], [3.37, 6.05, 31.89], [-9.26, 10.59, 31.54], [-0.16, 5.66, 30.55], [-8.69, 12.52, 29.7], [-8.95, 10.35, 29.4], [2.23, 6.64, 28.39], [2.08, 4.45, 27.91], [-4.71, 5.89, 40.91], [-7.88, 7.56, 40.73], [-6.06, 8.78, 40.46], [-1.91, 6.64, 39.17], [-2.08, 4.43, 38.82], [-5.43, 6.32, 37.94], [-1.48, 6.38, 36.98], [-6.83, 9.23, 36.66], [-2.88, 7.25, 35.5], [-3.05, 4.99, 35.19], [-6.38, 6.79, 34.26], [-2.46, 6.9, 33.33], [-2.62, 4.64, 33.01], [-3.86, 7.74, 31.84], [-4.02, 5.54, 31.56], [-7.3, 7.55, 30.28], [-3.25, 7.41, 29.71], [-3.47, 5.19, 29.45], [-4.43, 8.08, 28.01], [-4.79, 5.92, 27.92]], "relaxed_positions_A": [[-6.22, 6.3, 7.84], [-6.22, 10.78, 7.09], [-8.3, 10.13, 8.33], [-8.3, 7.54, 8.48], [-4.15, 6.71, 10.9], [-4.15, 10.94, 10.79], [-6.22, 10.14, 12.02], [-6.22, 7.6, 12.02], [-6.22, 6.76, 14.42], [-6.22, 10.98, 14.42], [-8.3, 10.14, 15.61], [-8.3, 7.6, 15.61], [-4.15, 6.76, 18.01], [-4.15, 10.98, 18.01], [-6.22, 10.14, 19.21], [-6.22, 7.6, 19.21], [-6.22, 6.76, 21.6], [-6.22, 10.98, 21.6], [-8.28, 10.2, 22.81], [-8.31, 7.66, 22.74], [-4.44, 6.54, 25.03], [-4.07, 11.06, 25.3], [-6.24, 10.52, 26.7], [-6.31, 7.87, 26.16], [-2.07, 6.3, 7.84], [-6.22, 4.02, 7.09], [-4.15, 10.13, 8.33], [-4.15, 7.54, 8.48], [0.0, 6.71, 10.9], [-4.15, 4.18, 10.79], [-6.22, 3.38, 12.02], [-2.07, 7.6, 12.02], [-2.07, 6.76, 14.42], [-6.22, 4.22, 14.42], [-4.15, 10.14, 15.61], [-4.15, 7.6, 15.61], [0.0, 6.76, 18.01], [-4.15, 4.22, 18.01], [-6.22, 3.38, 19.21], [-2.07, 7.6, 19.21], [-2.07, 6.76, 21.6], [-6.22, 4.22, 21.6], [-4.17, 10.2, 22.86], [-4.15, 7.64, 22.76], [-0.18, 6.31, 25.03], [-4.22, 4.05, 25.1], [-2.05, 9.49, 25.72], [-2.25, 7.09, 26.28], [-10.37, 6.3, 7.84], [2.07, 4.02, 7.09], [0.0, 3.36, 8.33], [0.0, 0.77, 8.48], [-8.3, 6.71, 10.9], [-8.3, 10.94, 10.79], [2.07, 3.38, 12.02], [-10.37, 7.6, 12.02], [-10.37, 6.76, 14.42], [2.07, 4.22, 14.42], [0.0, 3.38, 15.61], [0.0, 0.84, 15.61], [-8.3, 6.76, 18.01], [-8.3, 10.98, 18.01], [2.07, 3.38, 19.21], [-10.37, 7.6, 19.21], [-10.37, 6.76, 21.6], [2.07, 4.22, 21.6], [-0.02, 3.36, 22.82], [0.02, 0.84, 22.78], [-8.36, 6.86, 25.11], [-8.04, 11.3, 25.1], [-10.12, 10.3, 25.91], [-10.2, 7.77, 26.54], [2.08, 6.3, 7.84], [-2.07, 4.02, 7.09], [-4.15, 3.36, 8.33], [0.0, 7.54, 8.48], [-8.3, 13.47, 10.9], [0.0, 4.18, 10.79], [-2.07, 3.38, 12.02], [2.07, 7.6, 12.02], [2.07, 6.76, 14.42], [-2.07, 4.22, 14.42], [-4.15, 3.38, 15.61], [0.0, 7.6, 15.61], [0.0, 0.0, 18.01], [0.0, 4.22, 18.01], [-2.07, 3.38, 19.21], [2.07, 7.6, 19.21], [2.07, 6.76, 21.6], [-2.07, 4.22, 21.6], [-4.13, 3.28, 22.71], [-0.03, 7.5, 22.77], [0.08, 0.41, 25.32], [-0.15, 3.82, 25.4], [-2.79, 3.08, 27.09], [1.81, 7.5, 25.94], [0.51, 0.9, 41.13], [-2.65, 2.57, 40.95], [-0.84, 3.78, 40.68], [-9.13, 8.41, 39.38], [-9.3, 6.19, 39.04], [-0.2, 1.32, 38.16], [-8.7, 8.14, 37.2], [-1.61, 4.23, 36.88], [-10.11, 9.02, 35.72], [-10.27, 6.76, 35.4], [-1.15, 1.8, 34.48], [-9.68, 8.67, 33.55], [-9.84, 6.4, 33.23], [1.33, 2.73, 32.03], [-11.2, 7.21, 31.65], [-1.98, 2.23, 31.31], [-10.74, 9.25, 29.82], [-11.01, 7.07, 29.38], [0.22, 3.39, 28.43], [-0.22, 1.27, 28.28], [-2.6, 9.35, 41.13], [-5.76, 11.02, 40.95], [-8.1, 5.47, 40.68], [-3.94, 3.34, 39.38], [0.04, 7.88, 39.04], [-3.32, 9.77, 38.16], [-3.52, 3.07, 37.2], [-8.87, 5.92, 36.88], [-4.92, 3.95, 35.72], [-0.94, 8.45, 35.4], [-4.26, 10.25, 34.48], [-4.49, 3.59, 33.55], [-0.51, 8.09, 33.23], [-5.89, 4.49, 32.07], [-1.93, 9.02, 31.71], [-5.56, 10.73, 29.58], [-5.38, 4.18, 29.91], [-1.33, 8.72, 29.6], [-6.6, 5.07, 28.28], [-2.54, 9.65, 27.95], [2.59, 4.28, 41.13], [-0.58, 5.95, 40.95], [1.24, 7.16, 40.68], [-7.05, 11.79, 39.38], [-7.22, 9.57, 39.04], [1.87, 4.7, 38.16], [-6.63, 11.52, 37.2], [0.47, 7.61, 36.88], [-8.03, 12.4, 35.72], [-8.2, 10.14, 35.4], [0.92, 5.18, 34.48], [-7.6, 12.05, 33.55], [-7.77, 9.78, 33.23], [3.41, 6.09, 32.03], [-9.16, 10.62, 31.67], [-0.14, 5.77, 30.6], [-8.68, 12.57, 29.82], [-8.85, 10.4, 29.49], [2.21, 6.7, 28.51], [2.14, 4.5, 27.96], [-4.68, 5.97, 41.13], [-7.84, 7.64, 40.95], [-6.03, 8.85, 40.68], [-1.87, 6.72, 39.38], [-2.04, 4.5, 39.04], [-5.39, 6.39, 38.16], [-1.44, 6.45, 37.2], [-6.79, 9.3, 36.88], [-2.85, 7.33, 35.72], [-3.01, 5.07, 35.4], [-6.34, 6.87, 34.48], [-2.42, 6.98, 33.55], [-2.58, 4.71, 33.23], [-3.82, 7.83, 32.01], [-3.95, 5.61, 31.73], [-7.2, 7.5, 30.71], [-3.21, 7.52, 29.82], [-3.37, 5.25, 29.6], [-4.3, 8.16, 28.02], [-4.68, 5.97, 28.02]], "largest_force_eV_per_A": 0.172}, "notes_on_the_results": {"warnings": ["The Fermi level has reached r²SCAN's own conduction band, whose carriers hold it back, so the barriers are less sure. The edges are read just behind the relaxed atoms.", "The joined cell has rearranged, moving an atom of Bi in Gd₂BiO₂ by 1.3 Å, and another search could end elsewhere.", "Relaxation hadn't settled in the joined cell (0.17 eV/Å)."]}, "run_times": ["structure search with the learned potential PET-MAD and D3 (176 atoms): 413 s on 16 vCPUs (AMD EPYC).", "r²SCAN+rVV10 potentials and edges of a bulk crystal in our DFT code (4 atoms): 5 s on 16 vCPUs (Intel Xeon).", "HSE06 band edges of a bulk crystal in our DFT code (4 atoms): 23 s on 16 vCPUs (Intel Xeon).", "r²SCAN+rVV10 relaxation of a slab in our DFT code, 10 runs (80 to 176 atoms): 715 to 10,869 s each on 16 vCPUs (AMD EPYC, Intel Xeon).", "r²SCAN+rVV10 single point of a slab in our DFT code, 3 runs (176 atoms): 831 to 1,957 s each on 60 vCPUs (Intel Xeon).", "r²SCAN+rVV10 relaxation of a slab in our DFT code (96 atoms): 77 s on 16 vCPUs (Intel Xeon).", "r²SCAN+rVV10 single point of a slab in our DFT code (96 atoms): 171 s on 16 vCPUs (Intel Xeon).", "r²SCAN+rVV10 single point of a slab in our DFT code, 3 runs (80 atoms): 325 to 506 s each on 16 vCPUs (Intel Xeon)."]}